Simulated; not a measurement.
{"formula": "Ba2Zn2Sn3", "space_group": "Cmcm", "property": "Bader charges", "method": {"name": "r²SCAN, with Bader's analysis of the density", "program": "our DFT code", "known_error": "In our tests on over 100 crystals, our DFT code's and VASP's mean charges of an element differed by 0.01 e in the median, and by about 0.3 e at most, in perchlorates, where our DFT code's match a calculation with all the electrons."}, "notes": ["Sites are numbered by element in the order of the structure's list, and are given only where an element's atoms differ by 0.05 e or more.", "A Bader charge is not an oxidation state: in a salt it's usually smaller, and in an alloy it also counts how the atoms share the space.", "Our own script averages the atoms' charges, and gives any maximum of the density on a bond between two like atoms of a non-metal or metalloid to those atoms.", "Electrons between the atoms, as in an electride, count as an atom's unless the density has a maximum there.", "The values leave out spin–orbit coupling."], "values": {"mean_charges_e": {"Ba": 1.19, "Zn": -0.08, "Sn": -0.74}, "charges_of_unlike_sites_e": {"Sn1": -0.64, "Sn2": -0.79}, "mean_basin_volumes_Å3": {"Ba": 28.6, "Zn": 21.0, "Sn": 35.5}}, "structure": {"cell": {"a": 5.286, "b": 20.846, "c": 7.468}, "sites": [["Ba", "4c", 0, 0.0472, 0.25], ["Ba", "4c", 0, 0.8376, 0.25], ["Zn", "8f", 0, 0.3122, 0.5724], ["Sn", "4c", 0, 0.223, 0.25], ["Sn", "8f", 0, 0.4343, 0.0612]], "relaxed_in": "r²SCAN", "starting_structure": "a guess, made by putting other elements into a known structure and scaling its cell"}, "ground_state": {"method": "r²SCAN", "program": "our DFT code", "energy_above_hull_meV_per_atom": 94, "magnetic_order": "none"}, "run_times": {"this_property": ["Our DFT code, r²SCAN single point with Bader charges (14 atoms, 240 k-points): 20 s on 16 vCPUs (AMD EPYC)."]}}